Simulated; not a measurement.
{"formula": "CsSr2TaO5", "space_group": "Immm", "property": "Bader charges", "method": {"name": "r²SCAN, with Bader's analysis of the density", "program": "our DFT code", "known_error": "In our tests on over 100 crystals, our DFT code's and VASP's mean charges of an element differed by 0.01 e in the median, and by about 0.3 e at most, in perchlorates, where our DFT code's match a calculation with all the electrons."}, "notes": ["A Bader charge is not an oxidation state: in a salt it's usually smaller, and in an alloy it also counts how the atoms share the space.", "Our own script averages the atoms' charges, and gives any maximum of the density on a bond between two like atoms of a non-metal or metalloid to those atoms.", "The values leave out spin–orbit coupling.", "The remaining notes are on the crystal's structure and ground state.", "In a wide-gap oxide of Ti, V, Nb, Ta, Mo or W, the gap in r²SCAN is typically 0 to 15% below the measured edge of absorption, by our tests."], "values": {"mean_charges_e": {"Cs": 0.81, "Sr": 1.59, "Ta": 2.96, "O": -1.39}, "mean_basin_volumes_Å3": {"Cs": 30.6, "Sr": 17.0, "Ta": 9.0, "O": 15.0}}, "structure": {"cell": {"a": 4.056, "b": 6.447, "c": 11.35}, "sites": [["Cs", "2a", 0, 0, 0], ["Sr", "4j", 0.5, 0, 0.2744], ["Ta", "2c", 0.5, 0.5, 0], ["O", "2d", 0.5, 0, 0.5], ["O", "8l", 0, 0.2077, 0.3694]], "relaxed_in": "r²SCAN", "starting_structure": "a guess, made by putting other elements into another crystal's structure, and relaxing or resizing it with learned potentials"}, "ground_state": {"method": "r²SCAN", "program": "our DFT code", "energy_above_hull_meV_per_atom": 7, "magnetic_order": "none"}, "run_times": {"this_property": ["Our DFT code, r²SCAN single point with Bader charges (9 atoms, 240 k-points): 12 s on 4 vCPUs (Intel Xeon)."]}}